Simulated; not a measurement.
{"material": "R-3m NaLuS₂(10-14) on R-3m NaTmS₂(10-14)", "family": "junctions of semiconductors and insulators", "design": {"substrate": "NaTmS2", "film": "NaLuS2", "fit": 1}, "method": "One abrupt interface between two stoichiometric slabs in vacuum, at 0 K, with the film strained to the substrate. Indices are on the axes of each space group's standard setting. Each crystal was relaxed beforehand in r²SCAN+rVV10 in VASP. The learned potential PET-MAD ranked its faces and endings, and with D3 chose the arrangement, and but for magnetic metals and some other magnets set the film's thinning and inner displacements and each slab's far face, which DFT holds as they are. r²SCAN+rVV10 in our DFT code (PAW, 480 eV, dipole correction) relaxed up to 6 Å on each side of the interface, and the same atoms of each slab alone, for up to three pairs of endings. The values are those of the pair with the highest work of separation less the cost of its two cuts, which is the potential's less what the bare slabs gain in DFT. Band edges are those of the unstrained bulk crystals in HSE06, plus any spin–orbit shift from r²SCAN in VASP, lined up by the atoms' potentials in each slab's middle, and followed to the interface along any field there.", "check_against_measurements": {"summary": "The valence offsets were compared with published measurements on 103 pairs, whatever face was measured, and the conduction offsets on 40, many of them derived from measured gaps. They were 0.91 and 0.93 eV off (root mean square). Half of the valence offsets were within 0.38 eV, but 19 missed by over 1 eV, and the worst by 3.9 eV. Sorted afterwards, those with a face that is said to be made neutral by a partly filled plane, or with a warning of a field, did no better than predicting no change, and those with a gap of over 6 eV were about 1.2 eV off. The work and the dipole are unchecked. About a fifth of the library was added after this comparison: most of its magnets, ordered alloys and semimetals, every crystal of over 24 atoms, and those with Pr, Nd or a noble gas.", "properties": {"valence offset": {"bar": "missed, with a mean error in a change of 0.92 eV, against a bar of 0.35 and 1.76 for predicting no change", "least_change_taken_as_resolved": "0.95 eV"}, "conduction offset": {"bar": "missed, with a mean error in a change of 0.70 eV, against a bar of 0.35 and 1.42 for predicting no change", "least_change_taken_as_resolved": "0.95 eV"}}}, "known_limit": "Where our DFT code holds a lanthanide's 4f shell in the core, it uses pslibrary's PAW files with an added f projector. That projector was set by agreement with VASP, so a repeat in VASP isn't wholly independent.", "warnings": ["The 4f electrons of Tm and Lu are held in the core, as for a trivalent atom, by pslibrary's PAW files with an added f projector that was set by agreement with VASP.", "Nothing tests how far the two crystals would react in time, or whether this interface could be grown. Other faces, endings or oxygen contents can give very different values."], "substrate": {"formula": "NaTmS2", "space_group": "R-3m", "lattice_lengths_A": [3.896, 3.896, 19.649], "face": "(10-14)", "cells_in_the_ending": 1, "outer_planes_before_relaxing": "NaTmS₂, NaTmS₂ at 2.9 Å", "on_the_relaxed_bare_face": "each element's outermost atom lies at a depth of 0.0 Å for S, 0.1 Å for Na and 0.3 Å for Tm", "hse06_gap_eV": 3.17, "r2scan_rvv10_gap_without_spin_orbit_coupling_eV": 2.67, "spin_orbit_coupling_included": true, "bare_ionisation_energy_eV": 5.76, "bare_electron_affinity_eV": 2.6}, "film": {"formula": "NaLuS2", "space_group": "R-3m", "lattice_lengths_A": [3.865, 3.865, 19.616], "face": "(10-14)", "cells_in_the_ending": 1, "outer_planes_before_relaxing": "NaLuS₂, NaLuS₂ at 2.9 Å", "on_the_relaxed_bare_face": "each element's outermost atom lies at a depth of 0.0 Å for S, 0.1 Å for Na and 0.3 Å for Lu", "note": "The lattice lengths are the unstrained crystal's, and the bare levels the strained film's.", "hse06_gap_eV": 3.25, "r2scan_rvv10_gap_without_spin_orbit_coupling_eV": 2.73, "spin_orbit_coupling_included": true, "bare_ionisation_energy_eV": 5.77, "bare_electron_affinity_eV": 2.52}, "fit": "1 cell of NaLuS₂(10-14) on 1 of NaTmS₂(10-14), with [1-210] along [1-210], in 31.0 Å² and 56 atoms; the film is strained by +0.8% and +0.4% in the plane and +0.0% along its normal", "values": {"valence_offset_eV": 0.03, "conduction_offset_eV": 0.11, "work_of_separation_J_per_m2": 1.31, "shortest_distance_across_A": 2.68, "interface_dipole_eV": 0.04, "alignment": "between types I and II, as the two valence edges are nearly level"}, "standard_errors": {}, "definitions": {"valence_offset_eV": "The film's valence edge less the substrate's.", "conduction_offset_eV": "The film's conduction edge less the substrate's.", "work_of_separation_J_per_m2": "The energy to part the interface into two relaxed slabs, with the film still strained.", "shortest_distance_across_A": "The shortest distance between an atom of the substrate and one of the film.", "interface_dipole_eV": "How far joining raises the film's levels against the substrate's, from where a common vacuum level puts them."}, "search": ["the learned potential PET-MAD, with D3's dispersion, relaxed 32 placings, and has a work of separation of 1.36 J/m² for this one", "NaTmS₂ ends, before relaxing and in one cell of its face, in NaTmS₂, NaTmS₂ at 2.9 Å", "NaLuS₂ ends, before relaxing and in one cell of its face, in NaLuS₂, NaLuS₂ at 2.9 Å", "the potential has no spin, and was given Y in place of Tm"], "other_endings": [], "bonding": "shortest distance across 2.68 Å (Lu–S, the film's atom first); contacts within 1.17 times their covalent radii and 0.7 Å of both atoms' shortest: Lu–S 3.2 per nm² at 2.68 Å, S–Tm 3.2 per nm² at 2.70 Å, S–Na 3.2 per nm² at 2.87 Å, Na–S 3.2 per nm² at 2.88 Å", "structure": {"cell_A": [[3.896, 0.0, 0.0], [0.0, 7.946, 0.0], [0.0, 0.0, 50.4]], "symbols": "S Na Tm S S Na Tm S S Na Tm S S Na Tm S S Na Tm S S Na Tm S S Na Tm S S Na Lu S S Na Lu S S Na Lu S S Na Lu S S Na Lu S S Na Lu S S Na Lu S", "substrate_atoms": 28, "positions_from_the_learned_potential_A": [[1.95, 6.44, 6.94], [0.0, 4.38, 7.07], [0.0, 0.28, 7.24], [1.95, 2.21, 7.15], [0.0, 0.43, 9.89], [1.95, 6.29, 9.88], [1.95, 2.36, 9.89], [3.9, 4.24, 9.98], [1.95, 2.41, 12.66], [0.0, 0.3, 12.74], [0.0, 4.28, 12.74], [1.95, 6.14, 12.82], [0.0, 4.32, 15.44], [1.95, 2.22, 15.52], [1.95, 6.19, 15.52], [3.9, 0.11, 15.61], [1.95, 6.23, 18.22], [0.0, 4.13, 18.3], [0.0, 0.15, 18.3], [1.95, 2.02, 18.39], [0.0, 0.19, 21.06], [1.95, 6.07, 21.13], [1.95, 2.09, 21.13], [0.0, 4.0, 21.21], [1.95, 2.14, 23.87], [0.0, 0.06, 23.95], [0.01, 4.04, 23.95], [1.95, 5.94, 24.05], [0.01, 3.24, 43.46], [1.96, 5.36, 43.34], [1.96, 1.52, 43.14], [0.01, 7.58, 43.24], [1.96, 1.38, 40.57], [0.01, 3.51, 40.58], [0.01, 7.44, 40.57], [1.96, 5.6, 40.47], [0.01, 7.44, 37.88], [1.96, 1.6, 37.79], [1.96, 5.57, 37.79], [0.01, 3.71, 37.7], [1.96, 5.54, 35.12], [0.01, 7.65, 35.02], [0.01, 3.68, 35.02], [1.96, 1.81, 34.93], [0.01, 3.65, 32.35], [1.96, 5.76, 32.26], [1.96, 1.78, 32.26], [0.01, 7.87, 32.16], [1.96, 1.75, 29.59], [0.01, 3.87, 29.5], [0.01, 7.84, 29.49], [1.96, 5.99, 29.42], [0.01, 7.81, 26.82], [1.96, 1.97, 26.73], [1.96, 5.96, 26.74], [0.01, 4.1, 26.68]], "relaxed_positions_A": [[1.95, 6.44, 6.94], [0.0, 4.38, 7.07], [0.0, 0.28, 7.24], [1.95, 2.21, 7.15], [0.0, 0.43, 9.89], [1.95, 6.29, 9.88], [1.95, 2.36, 9.89], [3.9, 4.24, 9.98], [1.95, 2.41, 12.66], [0.0, 0.3, 12.74], [0.0, 4.28, 12.74], [1.95, 6.14, 12.82], [0.0, 4.32, 15.44], [1.95, 2.22, 15.52], [1.95, 6.19, 15.52], [3.9, 0.11, 15.61], [1.95, 6.23, 18.22], [0.0, 4.13, 18.3], [0.0, 0.15, 18.3], [1.95, 2.02, 18.39], [0.0, 0.22, 21.01], [1.95, 6.06, 21.1], [1.95, 2.09, 21.09], [0.0, 3.95, 21.18], [1.95, 2.15, 23.8], [0.0, 0.04, 23.89], [0.0, 4.01, 23.89], [1.95, 5.88, 23.98], [0.01, 3.22, 43.39], [1.96, 5.34, 43.28], [1.95, 1.5, 43.07], [0.01, 7.56, 43.17], [1.95, 1.35, 40.51], [0.0, 3.48, 40.52], [0.0, 7.41, 40.5], [1.95, 5.58, 40.41], [0.0, 7.41, 37.82], [1.95, 1.57, 37.72], [1.95, 5.55, 37.72], [0.01, 3.68, 37.63], [1.95, 5.52, 35.05], [0.0, 7.63, 34.96], [0.0, 3.66, 34.96], [1.95, 1.79, 34.87], [0.0, 3.62, 32.29], [1.95, 5.73, 32.19], [1.95, 1.76, 32.19], [0.01, 7.84, 32.1], [1.95, 1.72, 29.52], [0.0, 3.85, 29.43], [0.0, 7.82, 29.43], [1.95, 5.97, 29.34], [0.0, 7.77, 26.75], [1.95, 1.95, 26.67], [1.95, 5.92, 26.66], [0.0, 4.08, 26.58]], "largest_force_eV_per_A": 0.018}, "run_times": ["structure search with the learned potential PET-MAD and D3 (56 atoms): 146 s on 16 vCPUs (AMD EPYC).", "r²SCAN+rVV10 potentials and edges of a bulk crystal in our DFT code (4 atoms): 8 s on 16 vCPUs (Intel Xeon).", "HSE06 band edges of a bulk crystal in our DFT code, 2 runs (4 atoms): 17 to 19 s each on 16 vCPUs (AMD EPYC).", "r²SCAN+rVV10 potentials and edges of a bulk crystal in our DFT code (4 atoms): 4 s on 16 vCPUs (AMD EPYC).", "r²SCAN+rVV10 relaxation of a slab in our DFT code, 2 runs (28 to 56 atoms): 65 to 101 s each on 16 vCPUs (AMD EPYC, Intel Xeon).", "r²SCAN+rVV10 single point of a slab in our DFT code, 2 runs (28 to 56 atoms): 19 to 122 s each on 16 vCPUs (AMD EPYC).", "r²SCAN+rVV10 relaxation of a slab in our DFT code (28 atoms): 29 s on 16 vCPUs (AMD EPYC).", "r²SCAN+rVV10 single point of a slab in our DFT code (28 atoms): 17 s on 16 vCPUs (AMD EPYC)."]}